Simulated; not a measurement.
{"property": "segregation of a dopant, solute or vacancy to a planar fault", "host": "Al3Sc", "host_structure": "L1₂", "fault": "antiphase boundary on (1 1 1), with a shift of 1/2[1 -1 0]", "guest": "Hf on a site of Sc", "series": ["Guests on sites of Sc at the antiphase boundary on (1 1 1), with a shift of 1/2[1 -1 0] in L1₂ Al3Sc"], "definition": "A segregation energy is that of the cell with the guest at a site, less that with it at the reference, 10.6 Å from the fault's middle. A negative one means that the fault binds the guest.", "method": "r²SCAN, with plane waves and PAW, in a fixed periodic cell of 120 sites, in which the faults lie 24 Å apart and the guest 10.0 Å from its images. The learned potential PET-MAD, which knows no charge, relaxed 15 starts, with the guest or its neighbours pushed off each site. r²SCAN relaxed every atom, from each ideal site, keeping each start's symmetry. The plane waves faded out smoothly about a cutoff of 330 eV, with Gaussian smearing of 0.2 eV, and energies are taken to zero width. It was relaxed on 3×3×1 k-points, and its energy is on 7×7×2. The DFT code's search for lower electronic states ran on each final structure, on the coarser mesh, and included magnetic ones. PBEsol and RPBE repeated the main sites as single points on r²SCAN's structures, at 300 and 300 eV. The structures were scaled by 0.996 for PBEsol and 1.013 for RPBE, which brings the pure host to that functional's own volume. There is no spin–orbit coupling, and no vibration or temperature. Neighbours are listed out to 3.53 Å, or to 1.22 times the nearest one's distance if that is more.", "known_errors": "These segregation energies haven't been checked against measurements. Wider or longer cells, or denser k-meshes, moved the energies of ten substitutional solutes in nonmagnetic elemental metals by 0.005 eV (5%) on average, and at most by 0.02. Larger cells weren't tried in compounds. A search with three times the starts and no symmetry changed one of 13 cases drawn at random, none of them an interstitial, by over 0.01 eV. That was Ni in TiN, by 0.06, which can leave its site in several directions. A metal's expansion is an estimate, corrected by the finer mesh's stress and a guessed stiffness, and can differ by 0.05 Å from its relaxed structure's.", "segregation_energy_on_the_site_nearest_the_fault's_middle_eV": {"r2SCAN": -0.152, "PBEsol": -0.152, "RPBE": -0.147}, "agreement": "The methods agree on the sign. They span 0.005, or 3% of their mean size.", "sites": [{"height_ang": -1.25, "segregation_energy_eV": {"r2SCAN": -0.152, "PBEsol": -0.152, "RPBE": -0.147}, "r2SCAN": {"without_the_guest": {"neighbours_ang": "1 Al at 2.818, 2 Al at 2.831, 4 Al at 2.893, 2 Al at 2.902, 2 Al at 3.035, 1 Sc at 3.129", "bader_charge_e": 1.25}, "neighbours_ang": "1 Al at 2.798, 2 Al at 2.820, 4 Al at 2.890, 2 Al at 2.895, 2 Al at 3.036, 1 Sc at 3.143", "move_off_the_site_ang": 0.03, "bader_charge_e": 0.69, "segregation_on_the_coarser_mesh_eV": -0.157}}, {"height_ang": -3.52, "segregation_energy_eV": {"r2SCAN": -0.027, "PBEsol": -0.033, "RPBE": -0.03}, "r2SCAN": {"without_the_guest": {"neighbours_ang": "6 Al at 2.890, 3 Al at 2.907, 1 Al at 2.928, 2 Al at 2.985", "bader_charge_e": 1.28}, "neighbours_ang": "7 Al at 2.887, 2 Al at 2.891, 1 Al at 2.932, 2 Al at 2.988", "move_off_the_site_ang": 0.02, "bader_charge_e": 0.8, "segregation_on_the_coarser_mesh_eV": -0.032}}, {"height_ang": -5.89, "segregation_energy_eV": {"r2SCAN": -0.003}, "r2SCAN": {"without_the_guest": {"neighbours_ang": "1 Al at 2.880, 6 Al at 2.888, 2 Al at 2.891, 3 Al at 2.903", "bader_charge_e": 1.27}, "neighbours_ang": "1 Al at 2.874, 2 Al at 2.885, 6 Al at 2.892, 3 Al at 2.901", "move_off_the_site_ang": 0.01, "bader_charge_e": 0.78, "segregation_on_the_coarser_mesh_eV": -0.012}}, {"height_ang": -8.27, "segregation_energy_eV": {"r2SCAN": -0.017}, "r2SCAN": {"without_the_guest": {"neighbours_ang": "3 Al at 2.883, 6 Al at 2.890, 3 Al at 2.900", "bader_charge_e": 1.26}, "neighbours_ang": "3 Al at 2.880, 7 Al at 2.891, 2 Al at 2.899", "move_off_the_site_ang": 0.0, "bader_charge_e": 0.75, "segregation_on_the_coarser_mesh_eV": -0.026}}, {"height_ang": -10.63, "role": "the reference", "stands_at_eV": 0.0, "r2SCAN": {"without_the_guest": {"neighbours_ang": "9 Al at 2.890, 3 Al at 2.895", "bader_charge_e": 1.26}, "neighbours_ang": "9 Al at 2.890, 3 Al at 2.895", "move_off_the_site_ang": 0.0, "bader_charge_e": 0.76}}], "change_in_the_fault's_energy_for_each_percent_of_those_sites_mJ_per_m2": {"about": "It's an estimate for dilute guests spread at random, with no segregation. One part sums the energies on the 6 atomic planes of Sc nearest the fault, and is uncertain by about 0.6, from the reference alone. The other is from the fault's own stress, as each per cent changes the lattice by −0.009%, taken as alike along all axes.", "r2SCAN": -2.0, "its_parts": {"from_the_sites": -2.0, "from_the_lattice": 0.0}}, "relaxation_volume_at_the_reference_from_the_cell's_pressure_r2SCAN_ang3": -1.8, "clean_fault_r2SCAN": {"energy_mJ_per_m2": 603, "expansion_along_the_normal_ang": 0.19, "volume_for_each_site_ang3": 17.22}, "perfect_crystal_r2SCAN": {"space_group": "Pm-3m (221)", "unstrained_cell_to_which_the_indices_refer": {"a_ang": 4.087, "b_ang": 4.087, "c_ang": 4.087, "alpha": 90.0, "beta": 90.0, "gamma": 90.0}, "bulk_modulus_at_fixed_shape_and_sites_GPa": 94}, "structures_r2SCAN": {"about": "The atoms are those nearest the guest, in Å from it, with z along the fault's normal.", "cell_ang": [[8.669, -5.005, 0.0], [0.0, 10.01, 0.0], [-1.324, -0.765, 23.814]], "at_a_height_of_-1.25_ang": ["Hf 0.000 0.000 0.000", "Al 1.438 0.830 -2.252", "Al -1.474 0.828 -2.257", "Al -0.020 -1.691 -2.257", "Al 1.431 -2.504 0.176", "Al -1.453 2.491 0.176", "Al -1.435 -2.499 0.230", "Al -2.882 0.007 0.230", "Al 2.886 0.005 0.231", "Al 1.447 2.497 0.231", "Al 1.510 -0.782 2.515", "Al 0.078 1.699 2.515", "Sc -1.365 -0.788 2.719", "Sc 2.869 -1.677 -2.245", "Sc -0.018 3.323 -2.245", "Sc -2.904 -1.677 -2.240", "Al 0.083 -3.300 2.597", "Al -2.816 1.721 2.597", "Al 2.987 1.725 2.597", "Al 1.419 -0.847 -4.623", "Al -0.024 1.652 -4.623", "Al -1.459 -0.842 -4.620", "Al 4.309 0.827 -2.246", "Al 2.871 3.318 -2.246", "Al -2.914 3.318 -2.246", "Al 1.416 -4.182 -2.246", "Al -4.338 2.506 0.227", "Al 0.001 -5.010 0.227", "Al -2.809 -3.296 2.533", "Al -4.259 -0.785 2.533"], "at_the_reference": ["Hf 0.000 0.000 0.000", "Al 0.001 -1.669 -2.357", "Al -1.445 0.835 -2.357", "Al 1.446 0.835 -2.357", "Al 1.445 2.503 0.005", "Al 2.890 0.000 0.005", "Al -1.446 -2.503 0.005", "Al 1.446 -2.503 0.005", "Al -2.891 -0.001 0.005", "Al -1.445 2.503 0.005", "Al -1.444 -0.834 2.365", "Al 1.440 -0.834 2.368", "Al -0.002 1.664 2.368", "Sc 2.886 1.666 2.355", "Sc -2.889 -1.668 -2.357", "Sc -0.003 -3.338 2.355", "Sc 2.890 -1.668 -2.356", "Sc -2.892 1.666 2.355", "Sc 0.000 3.337 -2.356", "Al 4.334 0.838 -2.356", "Al 2.892 3.334 -2.356", "Al 1.442 -4.171 -2.356", "Al -2.891 3.335 -2.356", "Al -4.335 -2.503 0.005", "Al 0.000 -5.005 0.005", "Al -4.335 2.503 0.005", "Al -1.444 -0.834 -4.724", "Al -1.447 4.172 2.368", "Al 2.889 -3.339 2.368", "Al -1.444 0.833 4.728"]}, "run_times": ["r²SCAN relaxation of the perfect crystal, in the DFT code (4 atoms): 14 s on 8 vCPUs (AMD EPYC).", "a search of a boundary's structures on the learned potential PET-MAD (40 atoms): 36 s on 16 vCPUs (Intel Xeon).", "r²SCAN relaxation of a fault, with single points of it and of the perfect crystal, in the DFT code (40 atoms): 307 s on 16 vCPUs (AMD EPYC).", "a search of a guest's sites and forms on the learned potential PET-MAD (120 atoms): 59 s on 16 vCPUs (AMD EPYC).", "r²SCAN runs of the wide cell without a guest, in the DFT code, 2 runs (120 atoms): 75 to 313 s each on 16 vCPUs (Intel Xeon, Intel Xeon 6975P-C).", "r²SCAN relaxation and single point of a guest at one site, in the DFT code, 5 runs (120 atoms): 238 to 841 s each on 16 vCPUs (AMD EPYC 9755, AMD EPYC 9R45, Intel Xeon, Intel Xeon 6975P-C).", "PBEsol search for the perfect crystal's volume, in the DFT code (4 atoms): 5 s on 8 vCPUs (AMD EPYC).", "PBEsol single points on r²SCAN's structures, in the DFT code, 3 runs (120 atoms): 223 to 323 s each on 16 vCPUs (AMD EPYC 9755, Intel Xeon 6975P-C).", "RPBE search for the perfect crystal's volume, in the DFT code (4 atoms): 6 s on 8 vCPUs (AMD EPYC).", "RPBE single points on r²SCAN's structures, in the DFT code, 3 runs (120 atoms): 169 to 215 s each on 16 vCPUs (Intel Xeon 6975P-C)."]}